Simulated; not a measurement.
{"material": "Fdd2 Au₂O₃(110) on P-4m2 HgCdTe₂(100) [zincblende (110)]", "family": "junctions of semiconductors and insulators", "design": {"substrate": "HgCdTe2", "film": "Au2O3", "fit": 1}, "method": "One abrupt interface between two stoichiometric slabs in vacuum, at 0 K, with the film strained to the substrate. Indices are on the axes of each space group's standard setting. Each crystal was relaxed beforehand in r²SCAN+rVV10 in VASP. The learned potential PET-MAD ranked its faces and endings, and with D3 chose the arrangement, and but for magnetic metals and some other magnets set the film's thinning and inner displacements and each slab's far face, which DFT holds as they are. r²SCAN+rVV10 in our DFT code (PAW, 480 eV, dipole correction) relaxed up to 6 Å on each side of the interface, and the same atoms of each slab alone, for up to three pairs of endings. The values are those of the pair with the highest work of separation less the cost of its two cuts, which is the potential's less what the bare slabs gain in DFT. Band edges are those of the unstrained bulk crystals in HSE06, plus any spin–orbit shift from r²SCAN in VASP, lined up by the atoms' potentials in each slab's middle, and followed to the interface along any field there.", "check_against_measurements": {"summary": "The valence offsets were compared with published measurements on 103 pairs, whatever face was measured, and the conduction offsets on 40, many of them derived from measured gaps. They were 0.91 and 0.93 eV off (root mean square). Half of the valence offsets were within 0.38 eV, but 19 missed by over 1 eV, and the worst by 3.9 eV. Sorted afterwards, those with a face that is said to be made neutral by a partly filled plane, or with a warning of a field, did no better than predicting no change, and those with a gap of over 6 eV were about 1.2 eV off. The work and the dipole are unchecked. About a fifth of the library was added after this comparison: most of its magnets, ordered alloys and semimetals, every crystal of over 24 atoms, and those with Pr, Nd or a noble gas.", "properties": {"valence offset": {"bar": "missed, with a mean error in a change of 0.92 eV, against a bar of 0.35 and 1.76 for predicting no change", "least_change_taken_as_resolved": "0.95 eV"}, "conduction offset": {"bar": "missed, with a mean error in a change of 0.70 eV, against a bar of 0.35 and 1.42 for predicting no change", "least_change_taken_as_resolved": "0.95 eV"}}}, "known_limit": "Our DFT code often warns that a k-mesh, which is shifted off Γ, lacks the crystal's symmetry. For 107 bulk crystals with that warning, the HSE06 gaps were within 0.1 eV of VASP's. Its effect on the slabs is untested.", "warnings": ["Spin–orbit coupling may close or invert HgCdTe₂'s gap, which these edges don't allow for, so they may be out by a few tenths of an eV.", "Under this face, HgCdTe₂'s ordered cell has planes with unlike shares of Hg and Cd, where a random alloy's are alike. So its bare levels and the values belong to this ordering and ending, and needn't be the alloy's.", "HgCdTe₂ is a small ordered cell, which stands for a crystal whose mixed atoms are usually disordered. Its gap and band edges may differ from a random one's by a few tenths of an eV.", "Nothing tests how far the two crystals would react in time, or whether this interface could be grown. Other faces, endings or oxygen contents can give very different values."], "caution": "Some of these results are doubtful; see the notes after them.", "substrate": {"formula": "HgCdTe2", "space_group": "P-4m2", "lattice_lengths_A": [4.609, 4.609, 6.555], "face": "(100)", "cells_in_the_ending": 1, "outer_planes_before_relaxing": "CdTe, HgTe at 2.3 Å", "on_the_relaxed_bare_face": "each element's outermost atom lies at a depth of 0.0 Å for Te, 0.8 Å for Cd and 2.4 Å for Hg", "hse06_gap_eV": 0.43, "r2scan_rvv10_gap_without_spin_orbit_coupling_eV": 0.29, "spin_orbit_coupling_included": true, "bare_ionisation_energy_eV": 5.1, "bare_electron_affinity_eV": 4.67}, "film": {"formula": "Au2O3", "space_group": "Fdd2", "lattice_lengths_A": [10.542, 12.862, 3.847], "face": "(110)", "cells_in_the_ending": 1, "outer_planes_before_relaxing": "O, Au at 0.7 Å, AuO₂ at 1.4 Å, AuO₂ at 2.7 Å (the cut goes through a plane of O₂, and leaves it partly filled, with O)", "on_the_relaxed_bare_face": "each element's outermost atom lies at a depth of 0.0 Å for O and 0.4 Å for Au", "note": "The lattice lengths are the unstrained crystal's, and the bare levels the strained film's.", "hse06_gap_eV": 2.5, "r2scan_rvv10_gap_without_spin_orbit_coupling_eV": 1.28, "spin_orbit_coupling_included": true, "bare_ionisation_energy_eV": 7.29, "bare_electron_affinity_eV": 4.79}, "fit": "3 cells of Au₂O₃(110) on 3 of HgCdTe₂(100), with [1-10] along [011], in 90.6 Å² and 240 atoms; the film is strained by −1.9% and −3.7% in the plane and +2.3% along its normal", "values": {"valence_offset_eV": -0.71, "conduction_offset_eV": 1.35, "work_of_separation_J_per_m2": 2.44, "shortest_distance_across_A": 1.87, "interface_dipole_eV": 1.48, "alignment": "straddling (type I), with the lower conduction edge in HgCdTe₂ and the higher valence edge in HgCdTe₂"}, "standard_errors": {}, "definitions": {"valence_offset_eV": "The film's valence edge less the substrate's.", "conduction_offset_eV": "The film's conduction edge less the substrate's.", "work_of_separation_J_per_m2": "The energy to part the interface into two relaxed slabs, with the film still strained.", "shortest_distance_across_A": "The shortest distance between an atom of the substrate and one of the film.", "interface_dipole_eV": "How far joining raises the film's levels against the substrate's, from where a common vacuum level puts them."}, "search": ["the learned potential PET-MAD, with D3's dispersion, relaxed 32 placings of 2 pairs of endings, and has a work of separation of 2.31 J/m² for this one", "HgCdTe₂ ends, before relaxing and in one cell of its face, in CdTe, HgTe at 2.3 Å", "Au₂O₃ ends, before relaxing and in one cell of its face, in O, Au at 0.7 Å, AuO₂ at 1.4 Å, AuO₂ at 2.7 Å (the cut goes through a plane of O₂, and leaves it partly filled, with O)", "HgCdTe₂'s indices are on its ordered cell's axes, and its (100) is the (110) face of its parent zincblende"], "other_endings": ["in the same DFT with HgCdTe₂ ending in HgTe, CdTe at 2.3 Å, which ranks 0.41 J/m² behind: valence offset −0.76 eV, conduction offset +1.30 eV, dipole +1.32 eV and work of separation 2.02 J/m², with a bare ionisation energy of 5.21 eV for HgCdTe₂ and O–Te nearest across (its joined cell's furthest atom, of Hg, moved 2.69 Å; less sure, for states deep in a bare slab's gap and a rearranged joined cell)"], "bonding": "shortest distance across 1.87 Å (O–Te, the film's atom first); contacts within 1.17 times their covalent radii and 0.7 Å of both atoms' shortest: O–Te 3.3 per nm² at 1.87–1.94 Å, O–Cd 6.6 per nm² at 2.08–2.31 Å, Au–Te 4.4 per nm² at 2.55–2.76 Å, Au–Cd 3.3 per nm² at 2.61–2.72 Å", "structure": {"cell_A": [[4.609, 6.555, 0.0], [-9.218, 6.555, 0.0], [0.0, 0.0, 60.48]], "symbols": "Hg Te Cd Te Hg Te Cd Te Hg Te Cd Te Hg Te Cd Te Hg Te Cd Te Hg Te Cd Te Hg Te Cd Te Hg Te Cd Te Hg Te Cd Te Hg Te Cd Te Hg Te Cd Te Hg Te Cd Te Hg Te Cd Te Hg Te Cd Te Hg Te Cd Te O Au O Au O O Au O Au O O Au O Au O O Au O Au O O Au O Au O O Au O Au O O Au O Au O O Au O Au O O Au O Au O O Au O Au O O Au O Au O O Au O Au O O Au O Au O O Au O Au O O Au O Au O O Au O Au O O Au O Au O O Au O Au O O Au O Au O O Au O Au O O Au O Au O O Au O Au O O Au O Au O O Au O Au O O Au O Au O O Au O Au O O Au O Au O O Au O Au O O Au O Au O O Au O Au O O Au O Au O O Au O Au O O Au O Au O O Au O Au O O Au O Au O O Au O Au O", "substrate_atoms": 60, "positions_from_the_learned_potential_A": [[-4.61, 6.11, 7.63], [-2.31, 11.33, 6.83], [-2.3, 9.91, 9.27], [-4.61, 8.26, 9.38], [-4.61, 6.56, 11.66], [-2.3, 11.46, 11.66], [-2.3, 9.83, 13.96], [-4.61, 8.2, 13.96], [-4.61, 6.56, 16.27], [-2.3, 11.46, 16.27], [-2.3, 9.83, 18.57], [-4.61, 8.2, 18.57], [-4.61, 6.56, 20.87], [-2.3, 11.46, 20.87], [-2.3, 9.83, 23.18], [-4.61, 8.2, 23.18], [-4.07, 7.2, 25.84], [-6.54, 5.1, 25.41], [-6.34, 5.95, 28.11], [-4.39, 9.66, 27.56], [-4.61, 12.66, 7.63], [2.3, 4.78, 6.83], [2.31, 3.36, 9.27], [0.0, 1.7, 9.38], [0.0, 0.0, 11.66], [2.3, 4.91, 11.66], [2.3, 3.28, 13.96], [-0.0, 1.65, 13.96], [0.0, 0.0, 16.27], [2.3, 4.91, 16.27], [2.3, 3.28, 18.57], [-0.0, 1.65, 18.57], [0.0, 0.0, 20.87], [2.3, 4.91, 20.87], [2.3, 3.28, 23.18], [-0.0, 1.65, 23.18], [-4.43, 12.64, 25.03], [2.22, 4.9, 25.47], [1.72, 2.68, 27.19], [-1.43, 1.17, 27.97], [-0.0, 6.11, 7.63], [-2.31, 4.78, 6.83], [-2.3, 3.36, 9.27], [0.0, 8.26, 9.38], [0.0, 6.56, 11.66], [-2.3, 4.91, 11.66], [-2.3, 3.28, 13.96], [0.0, 8.2, 13.96], [0.0, 6.56, 16.27], [-2.3, 4.91, 16.27], [-2.3, 3.28, 18.57], [0.0, 8.2, 18.57], [0.0, 6.56, 20.87], [-2.3, 4.91, 20.87], [-2.3, 3.28, 23.18], [0.0, 8.2, 23.18], [-0.07, 6.53, 25.51], [-2.38, 4.91, 25.37], [-3.58, 3.87, 27.78], [-0.93, 8.19, 27.62], [-3.93, 4.42, 53.65], [-6.15, 8.11, 52.69], [-3.4, 10.72, 52.44], [-6.44, 5.31, 52.27], [-4.82, 6.73, 52.18], [-2.41, 7.08, 51.12], [-1.64, 8.91, 51.0], [-5.59, 4.21, 50.75], [-4.24, 6.98, 50.18], [-2.92, 9.29, 49.52], [-6.06, 6.64, 49.53], [-5.77, 4.84, 48.81], [-3.67, 7.0, 48.26], [-2.15, 8.28, 48.03], [-0.66, 9.6, 47.94], [-5.8, 5.56, 46.91], [-5.07, 7.42, 46.83], [-4.38, 9.28, 46.58], [-3.05, 11.98, 46.06], [-3.23, 5.6, 45.34], [-1.77, 9.47, 45.34], [-4.54, 9.86, 44.62], [-7.05, 5.46, 44.11], [-5.54, 6.73, 43.86], [-4.05, 8.06, 43.77], [-1.5, 8.39, 42.74], [-0.78, 10.25, 42.65], [-4.7, 5.55, 42.41], [-3.37, 8.25, 41.89], [-2.01, 10.61, 41.17], [-5.16, 7.93, 41.17], [-4.85, 6.13, 40.45], [-2.76, 8.29, 39.94], [-1.25, 9.56, 39.69], [-4.36, 4.33, 39.6], [-4.89, 6.85, 38.57], [-4.16, 8.71, 38.48], [-3.48, 10.56, 38.23], [-6.76, 6.71, 37.72], [-2.32, 6.88, 37.0], [-5.47, 4.2, 37.0], [-3.63, 11.15, 36.28], [-6.15, 6.75, 35.76], [-4.64, 8.02, 35.52], [-3.14, 9.34, 35.43], [-0.6, 9.67, 34.4], [-4.49, 4.97, 34.32], [-3.81, 6.81, 34.08], [-2.46, 9.52, 33.52], [-5.71, 5.33, 32.83], [-4.24, 9.15, 32.81], [-3.91, 7.36, 32.11], [-1.83, 9.58, 31.59], [-4.9, 4.3, 31.36], [-3.43, 5.59, 31.25], [-3.81, 7.98, 30.24], [-3.21, 9.85, 30.0], [-7.3, 5.24, 29.83], [-5.92, 8.41, 29.22], [-4.17, 6.01, 27.91], [-7.01, 6.61, 53.65], [-0.01, 3.74, 52.69], [2.75, 6.35, 52.44], [-0.3, 0.94, 52.27], [1.33, 2.36, 52.18], [-5.48, 9.27, 51.12], [-4.71, 11.1, 51.0], [-8.67, 6.39, 50.75], [-7.32, 9.17, 50.18], [3.23, 4.92, 49.52], [0.09, 2.27, 49.53], [-8.84, 7.02, 48.81], [-6.74, 9.19, 48.26], [-5.23, 10.46, 48.03], [-3.73, 11.78, 47.94], [0.35, 1.19, 46.91], [1.08, 3.05, 46.83], [1.76, 4.91, 46.58], [3.09, 7.61, 46.06], [-6.3, 7.78, 45.34], [-4.84, 11.66, 45.34], [1.61, 5.49, 44.62], [-0.91, 1.09, 44.11], [0.6, 2.36, 43.86], [2.1, 3.68, 43.77], [-4.58, 10.58, 42.74], [-3.85, 12.44, 42.65], [-7.77, 7.74, 42.41], [-6.44, 10.44, 41.89], [4.14, 6.24, 41.17], [0.99, 3.56, 41.17], [-7.93, 8.32, 40.45], [-5.83, 10.48, 39.94], [-4.32, 11.75, 39.69], [-7.44, 6.51, 39.6], [1.25, 2.48, 38.57], [1.98, 4.34, 38.48], [2.67, 6.19, 38.23], [-0.61, 2.34, 37.72], [-5.4, 9.07, 37.0], [-8.55, 6.39, 37.0], [2.51, 6.78, 36.28], [-0.0, 2.38, 35.76], [1.51, 3.65, 35.52], [3.0, 4.97, 35.43], [-3.62, 11.85, 34.41], [-7.54, 7.16, 34.29], [-6.89, 9.03, 34.02], [-5.46, 11.66, 33.56], [0.46, 0.93, 32.8], [1.96, 4.87, 32.81], [2.14, 3.08, 32.06], [-4.73, 11.58, 31.72], [-8.0, 6.4, 31.36], [-6.67, 7.86, 31.08], [2.09, 3.86, 30.18], [2.86, 5.7, 30.02], [-0.97, 1.06, 29.87], [0.32, 3.64, 29.18], [0.28, 0.88, 27.24], [-0.86, 2.24, 53.65], [-3.08, 5.93, 52.69], [-0.32, 8.53, 52.44], [-3.37, 3.12, 52.27], [-1.75, 4.54, 52.18], [0.66, 4.9, 51.12], [1.44, 6.73, 51.0], [-2.52, 2.02, 50.75], [-1.17, 4.8, 50.18], [0.15, 7.1, 49.52], [-2.99, 4.46, 49.53], [-2.7, 2.65, 48.81], [-0.59, 4.82, 48.26], [0.92, 6.09, 48.03], [2.41, 7.41, 47.94], [-2.72, 3.38, 46.91], [-2.0, 5.24, 46.83], [-1.31, 7.09, 46.58], [0.02, 9.79, 46.06], [-0.16, 3.41, 45.34], [1.3, 7.29, 45.34], [-1.47, 7.68, 44.62], [-3.98, 3.28, 44.11], [-2.47, 4.55, 43.86], [-0.98, 5.87, 43.77], [1.57, 6.2, 42.74], [2.3, 8.07, 42.65], [-1.63, 3.37, 42.41], [-0.3, 6.07, 41.89], [1.06, 8.43, 41.17], [-2.09, 5.74, 41.17], [-1.78, 3.95, 40.45], [0.31, 6.11, 39.94], [1.82, 7.38, 39.69], [-1.29, 2.14, 39.6], [-1.82, 4.66, 38.57], [-1.09, 6.52, 38.48], [-0.4, 8.38, 38.23], [-3.68, 4.52, 37.72], [0.75, 4.7, 37.0], [-2.4, 2.02, 37.0], [-0.56, 8.96, 36.28], [-3.08, 4.57, 35.76], [-1.57, 5.84, 35.52], [-0.07, 7.16, 35.43], [2.5, 7.49, 34.41], [-1.4, 2.81, 34.33], [-0.73, 4.67, 34.06], [0.63, 7.37, 33.56], [-2.66, 3.18, 32.88], [-1.15, 7.11, 32.8], [-0.87, 5.3, 32.11], [1.27, 7.44, 31.65], [-1.85, 2.19, 31.42], [-0.42, 3.51, 31.34], [-0.75, 5.96, 30.19], [-0.01, 7.84, 30.03], [-4.02, 3.19, 29.88], [-2.52, 6.15, 29.14], [-1.35, 3.09, 28.05]], "relaxed_positions_A": [[-4.61, 6.11, 7.63], [-2.31, 11.33, 6.83], [-2.3, 9.91, 9.27], [-4.61, 8.26, 9.38], [-4.61, 6.56, 11.66], [-2.3, 11.46, 11.66], [-2.3, 9.83, 13.96], [-4.61, 8.2, 13.96], [-4.61, 6.56, 16.27], [-2.3, 11.46, 16.27], [-2.3, 9.83, 18.57], [-4.61, 8.2, 18.57], [-4.61, 6.56, 20.87], [-2.3, 11.46, 20.87], [-2.3, 9.83, 23.18], [-4.61, 8.2, 23.18], [-3.99, 7.38, 25.94], [-6.53, 5.15, 25.4], [-6.27, 5.95, 28.13], [-4.43, 9.74, 27.59], [-4.61, 12.66, 7.63], [2.3, 4.78, 6.83], [2.31, 3.36, 9.27], [0.0, 1.7, 9.38], [0.0, 0.0, 11.66], [2.3, 4.91, 11.66], [2.3, 3.28, 13.96], [0.0, 1.65, 13.96], [0.0, 0.0, 16.27], [2.3, 4.91, 16.27], [2.3, 3.28, 18.57], [0.0, 1.65, 18.57], [0.0, 0.0, 20.87], [2.3, 4.91, 20.87], [2.3, 3.28, 23.18], [0.0, 1.65, 23.18], [-4.45, 12.64, 25.07], [2.24, 4.83, 25.49], [1.6, 2.59, 27.17], [-1.53, 1.16, 28.01], [-0.0, 6.11, 7.63], [-2.31, 4.78, 6.83], [-2.3, 3.36, 9.27], [0.0, 8.26, 9.38], [0.0, 6.56, 11.66], [-2.3, 4.91, 11.66], [-2.3, 3.28, 13.96], [0.0, 8.2, 13.96], [0.0, 6.56, 16.27], [-2.3, 4.91, 16.27], [-2.3, 3.28, 18.57], [0.0, 8.2, 18.57], [0.0, 6.56, 20.87], [-2.3, 4.91, 20.87], [-2.3, 3.28, 23.18], [0.0, 8.2, 23.18], [-0.06, 6.43, 25.47], [-2.5, 4.96, 25.33], [-3.5, 3.91, 27.78], [-1.07, 7.92, 27.67], [-3.89, 4.45, 53.63], [-6.12, 8.14, 52.68], [-3.36, 10.75, 52.42], [-6.4, 5.34, 52.26], [-4.78, 6.76, 52.17], [-2.37, 7.11, 51.11], [-1.6, 8.94, 50.99], [-5.56, 4.24, 50.74], [-4.21, 7.01, 50.17], [-2.88, 9.32, 49.51], [-6.02, 6.67, 49.52], [-5.73, 4.87, 48.8], [-3.63, 7.03, 48.24], [-2.12, 8.31, 48.02], [-0.62, 9.63, 47.93], [-5.76, 5.59, 46.9], [-5.03, 7.45, 46.81], [-4.34, 9.31, 46.56], [-3.01, 12.01, 46.05], [-3.19, 5.63, 45.32], [-1.73, 9.5, 45.32], [-4.5, 9.89, 44.61], [-7.01, 5.49, 44.09], [-5.5, 6.76, 43.85], [-4.01, 8.08, 43.76], [-1.46, 8.42, 42.73], [-0.74, 10.28, 42.64], [-4.66, 5.58, 42.39], [-3.33, 8.28, 41.87], [-1.97, 10.64, 41.15], [-5.12, 7.96, 41.15], [-4.82, 6.16, 40.44], [-2.72, 8.32, 39.92], [-1.21, 9.59, 39.68], [-4.33, 4.36, 39.58], [-4.85, 6.88, 38.55], [-4.13, 8.74, 38.47], [-3.44, 10.59, 38.22], [-6.72, 6.74, 37.7], [-2.29, 6.91, 36.98], [-5.44, 4.23, 36.98], [-3.6, 11.18, 36.26], [-6.11, 6.78, 35.75], [-4.6, 8.05, 35.5], [-3.1, 9.37, 35.41], [-0.56, 9.71, 34.39], [-4.43, 5.0, 34.29], [-3.77, 6.85, 34.05], [-2.42, 9.55, 33.52], [-5.63, 5.35, 32.77], [-4.18, 9.16, 32.79], [-3.86, 7.39, 32.07], [-1.8, 9.62, 31.57], [-4.89, 4.31, 31.28], [-3.39, 5.6, 31.13], [-3.8, 8.04, 30.22], [-3.21, 9.91, 29.98], [-7.38, 5.3, 29.76], [-5.95, 8.44, 29.18], [-4.1, 6.03, 28.02], [-6.97, 6.64, 53.63], [0.03, 3.77, 52.68], [2.79, 6.38, 52.42], [-0.26, 0.97, 52.26], [1.36, 2.39, 52.17], [-5.44, 9.29, 51.11], [-4.67, 11.12, 50.99], [-8.63, 6.42, 50.74], [-7.28, 9.2, 50.17], [3.27, 4.95, 49.51], [0.13, 2.3, 49.52], [-8.8, 7.05, 48.8], [-6.7, 9.22, 48.24], [-5.19, 10.49, 48.02], [-3.69, 11.81, 47.93], [0.39, 1.22, 46.9], [1.11, 3.08, 46.81], [1.8, 4.94, 46.56], [3.13, 7.64, 46.05], [-6.26, 7.81, 45.32], [-4.8, 11.68, 45.32], [1.65, 5.52, 44.61], [-0.87, 1.12, 44.09], [0.64, 2.39, 43.85], [2.14, 3.71, 43.76], [-4.54, 10.6, 42.73], [-3.81, 12.46, 42.64], [-7.73, 7.76, 42.39], [-6.4, 10.46, 41.87], [4.18, 6.27, 41.15], [1.03, 3.59, 41.15], [-7.89, 8.35, 40.44], [-5.79, 10.51, 39.92], [-4.28, 11.78, 39.68], [-7.4, 6.54, 39.58], [1.29, 2.51, 38.55], [2.02, 4.37, 38.47], [2.71, 6.22, 38.22], [-0.57, 2.37, 37.7], [-5.36, 9.1, 36.98], [-8.51, 6.42, 36.98], [2.55, 6.81, 36.26], [0.04, 2.41, 35.75], [1.55, 3.68, 35.5], [3.04, 5.0, 35.41], [-3.59, 11.87, 34.4], [-7.5, 7.19, 34.28], [-6.87, 9.06, 34.0], [-5.43, 11.68, 33.55], [0.5, 0.95, 32.79], [2.01, 4.89, 32.79], [2.16, 3.1, 32.02], [-4.73, 11.59, 31.7], [-8.0, 6.42, 31.34], [-6.7, 7.88, 31.02], [2.09, 3.89, 30.13], [2.87, 5.72, 30.02], [-0.98, 1.08, 29.87], [0.31, 3.65, 29.17], [0.14, 0.84, 27.22], [-0.82, 2.27, 53.63], [-3.04, 5.96, 52.68], [-0.29, 8.56, 52.42], [-3.33, 3.15, 52.26], [-1.71, 4.57, 52.17], [0.7, 4.92, 51.11], [1.48, 6.75, 50.99], [-2.48, 2.05, 50.74], [-1.13, 4.83, 50.17], [0.19, 7.13, 49.51], [-2.95, 4.49, 49.52], [-2.66, 2.68, 48.8], [-0.56, 4.85, 48.24], [0.96, 6.12, 48.02], [2.45, 7.44, 47.93], [-2.68, 3.41, 46.9], [-1.96, 5.27, 46.81], [-1.27, 7.12, 46.56], [0.06, 9.82, 46.05], [-0.12, 3.44, 45.32], [1.34, 7.31, 45.32], [-1.43, 7.7, 44.61], [-3.94, 3.31, 44.09], [-2.43, 4.58, 43.85], [-0.94, 5.9, 43.76], [1.61, 6.23, 42.73], [2.33, 8.09, 42.64], [-1.59, 3.39, 42.39], [-0.26, 6.09, 41.87], [1.1, 8.45, 41.15], [-2.05, 5.77, 41.15], [-1.74, 3.98, 40.44], [0.35, 6.14, 39.92], [1.86, 7.41, 39.68], [-1.25, 2.17, 39.58], [-1.78, 4.69, 38.55], [-1.05, 6.55, 38.47], [-0.37, 8.41, 38.22], [-3.64, 4.55, 37.7], [0.79, 4.73, 36.98], [-2.36, 2.05, 36.98], [-0.52, 8.99, 36.26], [-3.04, 4.6, 35.75], [-1.53, 5.87, 35.5], [-0.03, 7.19, 35.41], [2.53, 7.53, 34.4], [-1.36, 2.83, 34.33], [-0.69, 4.7, 34.06], [0.67, 7.4, 33.56], [-2.63, 3.22, 32.89], [-1.1, 7.13, 32.8], [-0.82, 5.31, 32.14], [1.3, 7.47, 31.64], [-1.84, 2.22, 31.43], [-0.4, 3.53, 31.35], [-0.72, 5.98, 30.24], [0.01, 7.84, 30.02], [-4.06, 3.2, 29.77], [-2.5, 6.17, 29.26], [-1.37, 3.07, 28.09]], "largest_force_eV_per_A": 0.077}, "notes_on_the_results": {"warnings": ["Alone, the slab of Au₂O₃ carries a field, by which its bare levels were moved 0.17 eV.", "Alone, the slab of Au₂O₃ has states deep in its gap, as a face that isn't fully reconstructed does. Its bare levels, the dipole and the work may therefore be far from a real surface's, and so may the line-up where the crystals hardly bond.", "The joined cell has rearranged, moving an atom of Cd in HgCdTe₂ by 2.8 Å and an atom of O in Au₂O₃ by 2.1 Å, and another search could end elsewhere.", "The crystals have begun to react or mix, and the values include that. These atoms have lost at least half of their shortest bonds to their own crystal, and are bonded to the other: 1 Cd of HgCdTe₂ (from Te to O) and 1 O of Au₂O₃ (from Au to Te)."]}, "run_times": ["structure search with the learned potential PET-MAD and D3 (240 atoms): 938 s on 16 vCPUs (AMD EPYC).", "r²SCAN+rVV10 potentials and edges of a bulk crystal in our DFT code, 2 runs (4 to 10 atoms): 4 to 10 s each on 16 vCPUs (AMD EPYC).", "HSE06 band edges of a bulk crystal in our DFT code, 2 runs (4 to 10 atoms): 8 to 13 s each on 16 vCPUs (AMD EPYC).", "r²SCAN+rVV10 relaxation of a slab in our DFT code, 5 runs (60 to 240 atoms): 45 to 855 s each on 16 vCPUs (AMD EPYC, Intel Xeon).", "r²SCAN+rVV10 single point of a slab in our DFT code, 2 runs (240 atoms): 511 to 809 s each on 60 vCPUs (Intel Xeon).", "r²SCAN+rVV10 single point of a slab in our DFT code, 3 runs (60 to 180 atoms): 47 to 229 s each on 16 vCPUs (AMD EPYC, Intel Xeon)."]}